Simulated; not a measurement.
{"formula": "Ba2As2Te5", "space_group": "P2_1", "property": "band gap", "method": {"name": "HSE06, without phonons or spin–orbit coupling, but for the values that name the coupling", "program": "dft", "known_error": "In our tests on 27 semiconductors to which it gave under 1 eV, HSE06 missed the measured gap by 0.2 eV on average."}, "notes": ["HSE06's band edges were sought on its k-mesh, at points where the ground state's bands lie at or near their edges, and where its own levels pointed to a narrower gap. So a place that symmetry doesn't fix is usually taken from those bands, and is only rough.", "The change that spin–orbit coupling makes to the gap is from HSE06 made self-consistent with it.", "Coordinates of k are in the reciprocal axes of the conventional cell."], "caution": "The crystal's structure or ground state is in some doubt; see the notes after the results.", "structure": {"cell": {"a": 9.91, "b": 13.246, "c": 10.715, "beta": 117.32}, "sites": [["Ba", "2a", 0.0798, 0, 0.1427], ["Ba", "2a", 0.1772, 0.3447, 0.3442], ["Ba", "2a", 0.3266, 0.8429, 0.6456], ["Ba", "2a", 0.4158, 0.4924, 0.8421], ["As", "2a", 0.0375, 0.5694, 0.5067], ["As", "2a", 0.212, 0.2694, 1.0005], ["As", "2a", 0.2245, 0.1498, 0.7455], ["As", "2a", 0.3901, 0.6938, 0.2596], ["Te", "2a", 0.0573, 0.3831, 0.6121], ["Te", "2a", 0.0633, 0.75, 0.0242], ["Te", "2a", 0.1126, 0.6684, 0.7392], ["Te", "2a", 0.2016, 0.9782, 0.8623], ["Te", "2a", 0.2725, 0.5958, 0.4633], ["Te", "2a", 0.2999, 0.4516, 0.1067], ["Te", "2a", 0.332, 0.1079, 0.5641], ["Te", "2a", 0.3772, 0.1716, 0.237], ["Te", "2a", 0.4388, 0.8742, 0.3719], ["Te", "2a", 0.4974, 0.7214, 0.0693]], "relaxed_in": "r²SCAN+rVV10", "starting_structure": "a guess, made by putting other elements into another crystal's structure, and relaxing or resizing it with learned potentials"}, "values": {"band_gap_eV": 0.7, "gap_type": "indirect, but nearly direct", "valence_top_at": "near k = (0, 0.33, 0)", "conduction_bottom_at": "Γ", "least_direct_gap_eV": 0.71, "least_direct_gap_at": "Γ", "band_gap_with_spin_orbit_eV": 0.65, "gap_type_with_spin_orbit": "direct, or nearly so", "least_direct_gap_with_spin_orbit_eV": 0.65}, "ground_state": {"method": "r²SCAN+rVV10", "program": "dft", "energy_above_hull_meV_per_atom": 6, "band_gap_eV": 0.43, "band_gap_with_spin_orbit_eV": 0.39, "magnetic_order": "none"}, "notes_on_the_results": {"notes": ["At their nearest, the two edges' k-points lie 0.16 Å⁻¹ apart.", "The coupling changes the ground state's gap by at most a third, and on average narrows its direct gaps by under a third of the least one, so the bands are taken not to be inverted by it.", "The remaining notes are on the crystal's structure and ground state.", "The ground state's band edges weren't searched for again with spin–orbit coupling, so its gap with that may be too wide."]}, "run_times": {"this_property": ["HSE06 single point with band energies, 2 runs (36 atoms): 2.3 min (4 k-points, bands at 9 k-points) and 2.8 min (8 k-points, bands at 3 k-points) on 32 vCPUs (Intel Xeon).", "HSE06+SOC single point with band energies (36 atoms, 8 k-points, bands at 1 k-point): 26 min on 32 vCPUs (Intel Xeon).", "Together these used 16 vCPU-hours."]}}